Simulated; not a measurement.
{"material": "amorphous Si₉₄Ti₆ oxynitride with 12% N", "family": "silicate, aluminate and oxynitride glasses", "design": {"Al": 0, "Mg": 0, "Sr": 0, "La": 0, "Y": 0, "Sc": 0, "Ta": 0, "Ti": 6, "nitrogen": 12}, "nominal_atomic_percent": {"Si": 32.56, "Ti": 2.08, "O": 57.52, "N": 7.84}, "method": "One small cell of this glass, which a learned potential quenched from the melt. r²SCAN in the DFT code relaxed the atoms without spin, in a cell whose volume the potential had set, and HSE06 was run on the result. A gap lies between a cell's highest filled and lowest empty levels at Γ, so tail and defect states count. The formation energy is from the elements' crystals and O₂ and N₂ molecules, with no correction. The quench is many orders of magnitude faster than any real melt's, and the glass has no hydrogen or pores, so a deposited film may be denser or lighter. This composition may crystallise, unmix or lose nitrogen when it is really melted.", "check_against_measurements": "None of these values has been checked against measurements.", "atoms_in_the_cell": {"N": 6, "O": 45, "Si": 25, "Ti": 2}, "shows_crystalline_order": false, "formation_energy_ev_per_atom": -2.679, "r2scan_gap_ev": 3.316, "hse06_gap_ev": 4.468, "relaxation": {"converged": true, "steps": 5, "energy_change_ev": -0.107, "largest_force_left_ev_per_angstrom": 0.042}, "structure_from_the_learned_potential": {"cubic_cell_side_angstrom": 10.399, "positions_angstrom": {"N": [[1.895, 7.639, 5.726], [0.474, 0.04, 2.751], [2.713, 5.261, 3.745], [1.038, 5.806, 7.617], [1.862, 9.058, 0.89], [1.097, 7.89, 3.387]], "O": [[8.349, 9.734, 7.958], [9.03, 2.062, 2.04], [1.94, 2.576, 3.344], [9.905, 2.004, 4.454], [6.449, 8.573, 3.454], [3.803, 4.282, 1.373], [7.022, 9.154, 9.992], [4.906, 7.772, 5.363], [3.06, 6.708, 1.352], [8.736, 1.433, 6.618], [5.066, 6.288, 3.012], [6.339, 1.833, 1.789], [10.005, 9.607, 5.776], [5.143, 8.851, 7.983], [5.752, 0.689, 4.012], [4.524, 8.563, 0.214], [8.188, 0.88, 10.307], [7.667, 3.344, 0.226], [8.632, 7.4, 9.168], [10.142, 9.689, 9.728], [1.806, 2.48, 0.812], [2.242, 0.394, 9.362], [3.841, 0.952, 2.147], [9.613, 8.177, 1.354], [9.984, 4.234, 9.448], [8.286, 0.026, 3.373], [2.344, 0.274, 5.182], [4.976, 0.454, 9.465], [2.926, 3.029, 5.62], [6.466, 6.849, 7.328], [0.5, 6.57, 10.189], [2.2, 4.659, 9.744], [3.7, 6.774, 7.49], [7.619, 5.069, 8.734], [8.919, 6.322, 6.748], [0.94, 1.812, 6.749], [8.594, 5.735, 0.737], [7.328, 9.759, 5.653], [4.547, 3.039, 3.579], [3.783, 2.637, 9.607], [9.752, 3.855, 6.443], [3.894, 8.597, 2.872], [1.761, 8.372, 8.447], [3.533, 1.25, 7.346], [0.339, 5.644, 4.917]], "Si": [[5.126, 1.669, 2.867], [0.829, 5.284, 9.238], [2.909, 3.527, 0.217], [7.884, 6.478, 7.983], [5.047, 7.565, 6.993], [10.232, 5.405, 6.434], [5.059, 7.779, 3.724], [7.768, 1.965, 1.017], [5.473, 9.316, 9.519], [3.624, 1.167, 8.951], [3.369, 8.3, 1.321], [1.371, 9.442, 9.632], [3.031, 3.538, 4.082], [0.576, 8.81, 2.066], [8.472, 9.886, 9.543], [1.58, 6.548, 4.368], [9.404, 7.04, 0.204], [8.643, 10.212, 6.474], [6.929, 9.972, 4.109], [9.536, 1.045, 3.194], [9.954, 2.319, 6.051], [2.108, 7.175, 7.356], [8.473, 4.549, 10.004], [2.451, 1.567, 6.195], [3.703, 5.612, 2.346]], "Ti": [[2.029, 1.25, 2.124], [1.18, 9.225, 4.887]]}}, "structure_relaxed_by_dft": {"cubic_cell_side_angstrom": 10.399, "positions_angstrom": {"N": [[1.89, 7.654, 5.704], [0.488, 0.02, 2.787], [2.729, 5.265, 3.736], [1.038, 5.822, 7.614], [1.858, 9.015, 0.887], [1.08, 7.871, 3.39]], "O": [[8.357, 9.734, 7.949], [9.045, 2.044, 2.049], [1.989, 2.59, 3.337], [9.931, 1.985, 4.46], [6.467, 8.564, 3.453], [3.802, 4.259, 1.391], [7.013, 9.157, 9.969], [4.906, 7.756, 5.346], [3.096, 6.688, 1.329], [8.71, 1.444, 6.611], [5.085, 6.281, 2.998], [6.351, 1.835, 1.801], [9.989, 9.64, 5.769], [5.132, 8.863, 7.958], [5.729, 0.671, 4.003], [4.512, 8.576, 0.184], [8.2, 0.872, 10.313], [7.68, 3.333, 0.232], [8.635, 7.367, 9.179], [10.145, 9.685, 9.72], [1.791, 2.483, 0.8], [2.267, 0.371, 9.385], [3.832, 1.01, 2.137], [9.6, 8.168, 1.357], [9.975, 4.259, 9.422], [8.27, 0.043, 3.396], [2.327, 0.304, 5.183], [4.99, 0.469, 9.451], [2.878, 3.061, 5.631], [6.46, 6.852, 7.329], [0.505, 6.565, 10.206], [2.2, 4.668, 9.75], [3.697, 6.787, 7.469], [7.585, 5.056, 8.748], [8.906, 6.3, 6.763], [0.922, 1.809, 6.767], [8.602, 5.713, 0.743], [7.302, 9.762, 5.667], [4.564, 3.041, 3.62], [3.78, 2.64, 9.609], [9.748, 3.853, 6.444], [3.926, 8.584, 2.849], [1.767, 8.38, 8.435], [3.517, 1.269, 7.345], [0.351, 5.632, 4.928]], "Si": [[5.135, 1.681, 2.876], [0.83, 5.292, 9.237], [2.907, 3.53, 0.221], [7.869, 6.455, 7.993], [5.049, 7.567, 6.98], [10.221, 5.399, 6.437], [5.084, 7.765, 3.709], [7.782, 1.958, 1.031], [5.466, 9.325, 9.488], [3.627, 1.172, 8.949], [3.382, 8.282, 1.306], [1.377, 9.428, 9.637], [3.058, 3.561, 4.108], [0.574, 8.802, 2.073], [8.47, 9.886, 9.532], [1.574, 6.546, 4.368], [9.403, 7.017, 0.219], [8.627, 10.228, 6.468], [6.914, 9.969, 4.118], [9.537, 1.027, 3.213], [9.949, 2.313, 6.055], [2.107, 7.189, 7.339], [8.465, 4.541, 10.001], [2.43, 1.585, 6.201], [3.725, 5.604, 2.339]], "Ti": [[2.036, 1.299, 2.136], [1.166, 9.255, 4.888]]}}, "run_times": ["a learned potential's quench at 7 K/ps in LAMMPS, 4 melts to a run, 4 runs (396 to 404 atoms): 4,677 to 4,785 s each on 4 vCPUs (AMD EPYC).", "a learned potential's quench of 6 small cells in LAMMPS (78 atoms): 221 s on 4 vCPUs (AMD EPYC).", "r²SCAN relaxation, 6 runs (78 atoms): 29 to 72 s each on 16 vCPUs (AMD EPYC, Intel Xeon).", "r²SCAN single point, 6 runs (78 atoms): 8 to 29 s each on 16 vCPUs (AMD EPYC, Intel Xeon).", "HSE06 single point, 6 runs (78 atoms): 29 to 124 s each on 16 vCPUs (AMD EPYC, Intel Xeon)."]}